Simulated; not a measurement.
{"formula": "V3Ru4Ge", "space_group": "R-3m", "property": "Bader charges", "method": {"name": "r²SCAN, with Bader's analysis of the density", "program": "our DFT code", "known_error": "In our tests on over 100 crystals, our DFT code's and VASP's mean charges of an element differed by 0.01 e in the median, and by about 0.3 e at most, in perchlorates, where our DFT code's match a calculation with all the electrons."}, "notes": ["Sites are numbered by element in the order of the structure's list, and are given only where an element's atoms differ by 0.05 e or more.", "A Bader charge is not an oxidation state: in a salt it's usually smaller, and in an alloy it also counts how the atoms share the space.", "Our own script averages the atoms' charges, and gives any maximum of the density on a bond between two like atoms of a non-metal or metalloid to those atoms.", "Electrons between the atoms, as in an electride, count as an atom's unless the density has a maximum there.", "The remaining notes are on the crystal's structure and ground state.", "r²SCAN can give a metal moments that are too large, or that the real one lacks, and can choose the wrong order."], "structure": {"cell": {"a": 4.212, "c": 20.867}, "sites": [["V", "3a", 0, 0, 0], ["V", "6c", 0, 0, 0.2531], ["Ru", "6c", 0, 0, 0.1257], ["Ru", "6c", 0, 0, 0.3773], ["Ge", "3b", 0, 0, 0.5]], "relaxed_in": "r²SCAN", "starting_structure": "a guess, made by putting other elements into another crystal's structure, and relaxing or resizing it with learned potentials"}, "values": {"mean_charges_e": {"V": 1.12, "Ru": -0.88, "Ge": 0.15}, "charges_of_unlike_sites_e": {"Ru1": -0.76, "Ru2": -1.0}, "mean_basin_volumes_Å3": {"V": 9.2, "Ru": 16.7, "Ge": 12.5}}, "ground_state": {"method": "r²SCAN", "program": "our DFT code", "energy_above_hull_meV_per_atom": 2, "magnetic_order": "ferromagnetic"}, "run_times": {"this_property": ["Our DFT code, r²SCAN single point with Bader charges (8 atoms, 864 k-points, spin-polarised): 98 s on 4 vCPUs (AMD EPYC)."]}}